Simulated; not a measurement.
{"formula": "SbB2O4F", "space_group": "P3_2", "property": "lattice thermal conductivity", "of": {"temperature_K": 300}, "method": {"name": "the phonons' Boltzmann equation with three-phonon, four-phonon and isotope scattering, and wave-like tunnelling between branches, on forces from r²SCAN", "program": "The DFT code, phono3py 4.13 and FourPhonon 1.3, with our own scripts for the force constants", "known_error": "In our test of r²SCAN near 300 K on 44 crystals that are bonded in three dimensions, it lay typically 13% above single crystals' measured values and 50% above polycrystals', and one in ten was off by a factor of 2."}, "notes": ["The crystal is taken as perfectly ordered, and any mixing of its elements on one kind of site, as in a solid solution, would usually lower the conductivity, and greatly if their masses differ widely.", "The conductivity is a mean over directions, for the perfect lattice as it is at 0 K, whether or not that survives to this temperature.", "The force constants were fitted to the forces in 92 randomly displaced supercells, with Born charges found by perturbation theory with r²SCAN.", "The strongest bonds set the cubic forces' share, which says little of a loosely held atom.", "The carriers' medians are weighted by the heat that each mode carries, and that of the free path needn't be the product of the other two. These medians follow whichever modes still carry the heat, so more scattering can raise them.", "Branches are counted from the lowest at each wavevector.", "The phonons' mesh has 343 wavevectors, and a listed mode's share of the heat is that of all its equivalent wavevectors together. The modes nearest Γ also stand for the longer waves that the mesh misses, so their shares, and those of the lowest frequencies, depend on the mesh.", "Tunnelling between branches is in the conductivity, and is left out of the shares of the heat and of the medians.", "Wavevectors q are in the reciprocal axes of the conventional cell.", "The values leave out spin–orbit coupling.", "The remaining notes are on the crystal's structure and ground state.", "The gap in r²SCAN is typically 20 to 30% too narrow, by our tests.", "With spin–orbit coupling a gap in r²SCAN is usually too narrow, so it needn't be nearer the real one than the gap without."], "structure": {"cell": {"a": 6.771, "c": 6.382}, "sites": [["Sb", "3a", 0.0338, 0.2754, 0], ["B", "3a", 0.0331, 0.3039, 0.4401], ["B", "3a", 0.5434, 0.3077, 0.993], ["O", "3a", 0.0711, 0.9003, 0.6349], ["O", "3a", 0.3132, 0.1435, 0.9247], ["O", "3a", 0.4546, 0.0521, 0.6129], ["O", "3a", 0.5547, 0.2884, 0.2202], ["F", "3a", 0.2252, 0.4737, 0.5441]], "relaxed_in": "r²SCAN", "starting_structure": "a guess, made by putting other elements into another crystal's structure, and relaxing or resizing it with learned potentials"}, "values": {"conductivity_W_per_m_K": 2.7, "conductivity_by_axis_W_per_m_K": {"a": 2.1, "b": 2.1, "c": 4.0}, "isotopically_pure_conductivity_W_per_m_K": 2.7, "conductivity_in_100_nm_grains_W_per_m_K": 2.0, "conductivity_by_axis_within_one_100_nm_grain_W_per_m_K": {"a": 1.4, "b": 1.4, "c": 3.0}, "frequency_below_which_heat_is_carried_in_100_nm_grains_cm-1": {"50%": 63, "90%": 356}, "percent_of_heat_by_the_lowest_three_branches_in_100_nm_grains": 68, "lattice_thermal_diffusivity_mm2_per_s": 1.2, "isochoric_heat_capacity_MJ_per_m3_K": 2.32, "heat_carriers": {"median_free_path_nm": 43, "median_speed_km_per_s": 2.9, "median_lifetime_ps": 9.7, "percent_of_heat_capacity_that_carries_half_the_heat": 0.37}, "frequency_below_which_heat_is_carried_cm-1": {"50%": 52, "90%": 276}, "percent_of_heat_by_frequency_cm-1": {"0 to 50": 42, "50 to 100": 36, "100 to 150": 4, "150 to 200": 3, "200 to 250": 2, "250 to 300": 4, "300 to 350": 2, "350 to 400": 0, "400 to 450": 1, "450 to 500": 1, "over 500": 5}, "percent_of_heat_by_branch": {"1": 18, "2": 33, "3": 27, "4": 1, "5": 1, "6": 1, "7 to 72": 20}, "modes_that_carry_the_most_heat": [{"branch": 2, "at": "q = (1/7, 0, 0)", "equivalent_wavevectors": 6, "frequency_cm-1": 30, "speed_km_per_s": 3.4, "lifetime_ps": 44, "percent_of_heat": 11.3}, {"branch": 3, "at": "q = (0, 0, 1/7)", "equivalent_wavevectors": 2, "frequency_cm-1": 51, "speed_km_per_s": 6.3, "lifetime_ps": 21, "percent_of_heat": 6.1}, {"branch": 3, "at": "q = (1/7, 0, 0)", "equivalent_wavevectors": 6, "frequency_cm-1": 44, "speed_km_per_s": 4.7, "lifetime_ps": 12, "percent_of_heat": 5.9}, {"branch": 3, "at": "q = (0, 1/7, 1/7)", "equivalent_wavevectors": 6, "frequency_cm-1": 63, "speed_km_per_s": 5.0, "lifetime_ps": 9.8, "percent_of_heat": 4.7}, {"branch": 1, "at": "q = (1/7, 0, 0)", "equivalent_wavevectors": 6, "frequency_cm-1": 25, "speed_km_per_s": 2.9, "lifetime_ps": 23, "percent_of_heat": 4.3}, {"branch": 3, "at": "q = (1/7, 0, 1/7)", "equivalent_wavevectors": 6, "frequency_cm-1": 63, "speed_km_per_s": 5.1, "lifetime_ps": 8.7, "percent_of_heat": 4.2}, {"branch": 2, "at": "q = (1/7, 0, 1/7)", "equivalent_wavevectors": 6, "frequency_cm-1": 40, "speed_km_per_s": 3.2, "lifetime_ps": 20, "percent_of_heat": 3.8}, {"branch": 2, "at": "q = (0, 1/7, 1/7)", "equivalent_wavevectors": 6, "frequency_cm-1": 40, "speed_km_per_s": 3.2, "lifetime_ps": 18, "percent_of_heat": 3.4}], "heat_capacity_weighted_anharmonic_linewidth_percent_of_frequency": 1.9, "cubic_forces_at_classical_thermal_displacements_percent_of_harmonic": 11, "four_phonon_percent_of_heat_carrying_phonons_scattering": 14, "tunnelling_percent_of_conductivity": 13}, "ground_state": {"method": "r²SCAN", "program": "dft", "energy_above_hull_meV_per_atom": 8, "magnetic_order": "none"}, "notes_on_the_results": {"notes": ["The conductivity would be 17% higher without four-phonon scattering, and unchanged in the relaxation-time approximation.", "Our own correction for the longest sound waves, which phono3py's mesh samples poorly, gives 18% of the conductivity.", "The grains' walls are taken to scatter every phonon. The conductivity in grains includes 0.36 W/(m K) of tunnelling, which was calculated again with the walls' scattering added to the modes' widths. The values by axis within one grain include tunnelling.", "Tunnelling isn't calculated again for the mean values without four-phonon scattering and with one isotope of each element, but is held at 0.36 W/(m K).", "By the fitted force constants, the lowest optical mode at Γ is 101 cm⁻¹, moving the atoms mostly perpendicular to c, with 46% of its kinetic energy on Sb, 27% on O and 24% on F; and the lowest mode of the waves that double the cell, at M, is 54 cm⁻¹, moving the atoms mostly perpendicular to c, with 46% of its kinetic energy on Sb, 30% on O and 16% on F. A mode can be low because its atoms are heavy, so these shares needn't show which atom is held most loosely.", "A separate calculation of its harmonic spectrum, by frozen waves, found no imaginary mode at its own wavevectors."]}, "run_times": {"this_property": ["Drawing of randomly displaced supercells: 4 s on 4 vCPUs (AMD EPYC).", "r²SCAN single point, 78 runs: from 5 s (96 atoms, 4 k-points) to 20 s (120 atoms, 2×2×2 k-mesh) on 16 vCPUs, summing to 13 min.", "r²SCAN single point, 18 runs: from 10 s (96 atoms, 2 k-points) to 21 s (72 atoms, 4 k-points) on 4 vCPUs (AMD EPYC), summing to 4.2 min.", "r²SCAN DFPT permittivity and Born charges with their ground state (24 atoms, 4×4×4 k-mesh, further k-points of its own for the field's response): 13 s on 16 vCPUs (AMD EPYC).", "phono3py and FourPhonon, phonon Boltzmann transport with three-phonon scattering and randomly sampled four-phonon processes, after a fit of force constants to given forces (24 atoms, 343 three-phonon q-points): 13 min on 16 vCPUs (AMD EPYC).", "Together these used 7.5 vCPU-hours."]}}